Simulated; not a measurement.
{"material": "Pnma YScO₃(100) on P2/c GdTaO₄(001)", "family": "junctions of semiconductors and insulators", "design": {"substrate": "GdTaO4", "film": "YScO3", "fit": 1}, "method": "One abrupt interface between two stoichiometric slabs in vacuum, at 0 K, with the film strained to the substrate. Indices are on the axes of each space group's standard setting. Each crystal was relaxed beforehand in r²SCAN+rVV10 in VASP. The learned potential PET-MAD ranked its faces and endings, and with D3 chose the arrangement, and but for magnetic metals and some other magnets set the film's thinning and inner displacements and each slab's far face, which DFT holds as they are. r²SCAN+rVV10 in our DFT code (PAW, 480 eV, dipole correction) relaxed up to 6 Å on each side of the interface, and the same atoms of each slab alone, for up to three pairs of endings. The values are those of the pair with the highest work of separation less the cost of its two cuts, which is the potential's less what the bare slabs gain in DFT. Band edges are those of the unstrained bulk crystals in HSE06, plus any spin–orbit shift from r²SCAN in VASP, lined up by the atoms' potentials in each slab's middle, and followed to the interface along any field there.", "check_against_measurements": {"summary": "The valence offsets were compared with published measurements on 103 pairs, whatever face was measured, and the conduction offsets on 40, many of them derived from measured gaps. They were 0.91 and 0.93 eV off (root mean square). Half of the valence offsets were within 0.38 eV, but 19 missed by over 1 eV, and the worst by 3.9 eV. Sorted afterwards, those with a face that is said to be made neutral by a partly filled plane, or with a warning of a field, did no better than predicting no change, and those with a gap of over 6 eV were about 1.2 eV off. The work and the dipole are unchecked. About a fifth of the library was added after this comparison: most of its magnets, ordered alloys and semimetals, every crystal of over 24 atoms, and those with Pr, Nd or a noble gas.", "properties": {"valence offset": {"bar": "missed, with a mean error in a change of 0.92 eV, against a bar of 0.35 and 1.76 for predicting no change", "least_change_taken_as_resolved": "0.95 eV"}, "conduction offset": {"bar": "missed, with a mean error in a change of 0.70 eV, against a bar of 0.35 and 1.42 for predicting no change", "least_change_taken_as_resolved": "0.95 eV"}}}, "known_limit": "Where our DFT code holds a lanthanide's 4f shell in the core, it uses pslibrary's PAW files with an added f projector. That projector was set by agreement with VASP, so a repeat in VASP isn't wholly independent.", "warnings": ["The 4f electrons of Gd are held in the core, as for a trivalent atom, by pslibrary's PAW files with an added f projector that was set by agreement with VASP.", "Nothing tests how far the two crystals would react in time, or whether this interface could be grown. Other faces, endings or oxygen contents can give very different values."], "caution": "Some of these results are doubtful; see the notes after them.", "substrate": {"formula": "GdTaO4", "space_group": "P2/c", "lattice_lengths_A": [5.141, 5.462, 5.326], "face": "(001)", "cells_in_the_ending": 1, "outer_planes_before_relaxing": "O, O at 0.5 Å, GdTa at 1.3 Å, O at 2.1 Å (the cut goes through a plane of O₂, and leaves it partly filled, with O)", "on_the_relaxed_bare_face": "each element's outermost atom lies at a depth of 0.0 Å for O, 1.1 Å for Gd and 1.1 Å for Ta", "hse06_gap_eV": 5.6, "r2scan_rvv10_gap_without_spin_orbit_coupling_eV": 4.54, "spin_orbit_coupling_included": true, "bare_ionisation_energy_eV": 8.46, "bare_electron_affinity_eV": 2.85}, "film": {"formula": "YScO3", "space_group": "Pnma", "lattice_lengths_A": [5.715, 7.888, 5.417], "face": "(100)", "cells_in_the_ending": 1, "outer_planes_before_relaxing": "O₂, YO at 0.8 Å, Sc₂ at 1.1 Å, YO at 1.4 Å", "on_the_relaxed_bare_face": "each element's outermost atom lies at a depth of 0.0 Å for O, 0.7 Å for Y and 0.9 Å for Sc", "note": "The lattice lengths are the unstrained crystal's, and the bare levels the strained film's.", "hse06_gap_eV": 6.3, "r2scan_rvv10_gap_without_spin_orbit_coupling_eV": 5.03, "spin_orbit_coupling_included": true, "bare_ionisation_energy_eV": 7.15, "bare_electron_affinity_eV": 0.85}, "fit": "2 cells of YScO₃(100) on 3 of GdTaO₄(001), with [001] along [010], in 84.2 Å² and 266 atoms; the film is strained by +0.8% and −2.2% in the plane and +0.6% along its normal", "values": {"valence_offset_eV": 0.76, "conduction_offset_eV": 1.46, "work_of_separation_J_per_m2": 1.72, "shortest_distance_across_A": 2.17, "interface_dipole_eV": -0.55, "alignment": "staggered (type II), with the lower conduction edge in GdTaO₄ and the higher valence edge in YScO₃"}, "standard_errors": {}, "definitions": {"valence_offset_eV": "The film's valence edge less the substrate's.", "conduction_offset_eV": "The film's conduction edge less the substrate's.", "work_of_separation_J_per_m2": "The energy to part the interface into two relaxed slabs, with the film still strained.", "shortest_distance_across_A": "The shortest distance between an atom of the substrate and one of the film.", "interface_dipole_eV": "How far joining raises the film's levels against the substrate's, from where a common vacuum level puts them."}, "search": ["the learned potential PET-MAD, with D3's dispersion, relaxed 32 placings, and has a work of separation of 1.85 J/m² for this one", "GdTaO₄ ends, before relaxing and in one cell of its face, in O, O at 0.5 Å, GdTa at 1.3 Å, O at 2.1 Å (the cut goes through a plane of O₂, and leaves it partly filled, with O)", "YScO₃ ends, before relaxing and in one cell of its face, in O₂, YO at 0.8 Å, Sc₂ at 1.1 Å, YO at 1.4 Å", "the potential has no spin, and was given Y in place of Gd"], "other_endings": [], "bonding": "shortest distance across 2.17 Å (Sc–O, the film's atom first); contacts within 1.17 times their covalent radii and 0.7 Å of both atoms' shortest: Sc–O 4.7 per nm² at 2.17–2.21 Å, O–Gd 5.9 per nm² at 2.21–2.63 Å, Y–O 3.6 per nm² at 2.22–2.40 Å", "structure": {"cell_A": [[0.0, 5.462, 0.0], [-15.423, 0.0, 0.0], [0.0, 0.0, 51.2]], "symbols": "O O Gd Ta O O O O Gd Ta O O O O Gd Ta O O O O Gd Ta O O O O Gd Ta O O O O Gd Ta O O O O Gd Ta O O O O Gd Ta O O O O Gd Ta O O O O Gd Ta O O O O Gd Ta O O O O Gd Ta O O O O Gd Ta O O O O Gd Ta O O O O Gd Ta O O O O Gd Ta O O O O Gd Ta O O O O Gd Ta O O O O Gd Ta O O O O Gd Ta O O O O Gd Ta O O O O Y O Sc Sc O Y O O O O Y O Sc Sc O Y O O O O Y O Sc Sc O Y O O O O Y O Sc Sc O Y O O O O Y O Sc Sc O Y O O O O Y O Sc Sc O Y O O O O Y O Sc Sc O Y O O O O Y O Sc Sc O Y O O O O Y O Sc Sc O Y O O O O Y O Sc Sc O Y O O O O Y O Sc Sc O Y O O O O Y O Sc Sc O Y O O O O Y O Sc Sc O Y O O O O Y O Sc Sc O Y O O", "substrate_atoms": 126, "positions_from_the_learned_potential_A": [[-10.03, 2.74, 6.61], [-6.91, 5.14, 6.79], [-8.4, 1.29, 7.71], [-5.8, 3.94, 7.66], [-9.62, 5.08, 8.41], [-7.12, 2.97, 8.75], [-9.79, 2.45, 9.22], [-7.19, 0.41, 9.48], [-8.59, 4.16, 10.29], [-6.0, 1.62, 10.3], [-9.99, 0.4, 11.1], [-7.35, 2.41, 11.52], [-10.11, 3.02, 11.72], [-7.5, 5.01, 12.14], [-8.89, 1.28, 12.93], [-6.32, 3.79, 12.93], [-10.28, 5.01, 13.71], [-7.65, 3.07, 14.2], [-5.29, 2.39, 14.29], [-7.81, 0.46, 14.79], [-9.2, 4.18, 15.57], [-6.63, 1.68, 15.57], [-5.45, 0.46, 16.35], [-7.96, 2.39, 16.85], [-5.6, 3.07, 16.94], [-8.12, 5.01, 17.43], [-9.51, 1.28, 18.22], [-6.94, 3.79, 18.22], [-5.76, 5.01, 19.0], [-8.27, 3.08, 19.48], [-5.92, 2.35, 19.57], [-8.47, 0.48, 20.13], [-9.89, 4.22, 20.97], [-7.29, 1.72, 20.86], [-6.23, 0.39, 21.78], [-8.49, 2.62, 22.08], [-6.0, 3.1, 22.1], [-8.73, 5.14, 22.93], [-9.3, 1.54, 24.08], [-7.1, 4.23, 23.22], [-5.92, 5.2, 24.29], [-7.29, 2.89, 24.48], [-4.89, 2.74, 6.61], [-1.77, 5.14, 6.79], [-3.26, 1.29, 7.71], [-0.66, 3.94, 7.66], [-4.47, 5.08, 8.41], [-1.98, 2.97, 8.75], [-4.65, 2.45, 9.22], [-2.05, 0.41, 9.48], [-3.45, 4.16, 10.29], [-0.86, 1.62, 10.3], [-4.85, 0.4, 11.1], [-2.21, 2.41, 11.52], [-4.97, 3.02, 11.72], [-2.36, 5.01, 12.14], [-3.75, 1.28, 12.93], [-1.18, 3.79, 12.93], [-5.14, 5.01, 13.71], [-2.51, 3.07, 14.2], [-0.15, 2.39, 14.29], [-2.67, 0.46, 14.79], [-4.06, 4.18, 15.57], [-1.49, 1.68, 15.57], [-0.31, 0.46, 16.35], [-2.82, 2.39, 16.85], [-0.46, 3.07, 16.94], [-2.98, 5.01, 17.43], [-4.37, 1.28, 18.22], [-1.8, 3.79, 18.22], [-0.62, 5.01, 19.0], [-3.12, 3.02, 19.43], [-0.74, 2.41, 19.64], [-3.24, 0.44, 19.98], [-4.62, 4.18, 20.7], [-2.07, 1.61, 20.83], [-0.95, 0.33, 21.62], [-3.43, 2.47, 21.93], [-1.07, 2.92, 22.37], [-3.6, 5.17, 22.47], [-4.73, 1.4, 23.45], [-2.49, 3.94, 23.32], [-1.44, 5.1, 24.23], [-3.71, 3.15, 24.49], [-15.17, 2.74, 6.61], [-12.05, 5.14, 6.79], [-13.54, 1.29, 7.71], [-10.94, 3.94, 7.66], [-14.76, 5.08, 8.41], [-12.26, 2.97, 8.75], [-14.93, 2.45, 9.22], [-12.33, 0.41, 9.48], [-13.73, 4.16, 10.29], [-11.14, 1.62, 10.3], [-15.13, 0.4, 11.1], [-12.49, 2.41, 11.52], [-15.25, 3.02, 11.72], [-12.64, 5.01, 12.14], [-14.03, 1.28, 12.93], [-11.46, 3.79, 12.93], [-15.42, 5.01, 13.71], [-12.79, 3.07, 14.2], [-10.44, 2.39, 14.29], [-12.95, 0.46, 14.79], [-14.34, 4.18, 15.57], [-11.77, 1.68, 15.57], [-10.59, 0.46, 16.35], [-13.1, 2.39, 16.85], [-10.74, 3.07, 16.94], [-13.26, 5.01, 17.43], [-14.65, 1.28, 18.22], [-12.08, 3.79, 18.22], [-10.9, 5.01, 19.0], [-13.41, 3.05, 19.47], [-11.02, 2.38, 19.62], [-13.57, 0.43, 20.09], [-14.92, 4.16, 20.8], [-12.31, 1.59, 20.89], [-11.23, 0.39, 21.73], [-13.81, 2.31, 22.06], [-11.45, 3.04, 22.27], [-13.84, 5.06, 22.81], [-15.32, 1.15, 23.51], [-12.95, 3.56, 23.44], [-11.95, 3.89, 24.97], [-14.36, 2.89, 24.55], [-3.68, 4.56, 44.59], [-7.25, 4.56, 44.58], [-1.61, 5.22, 43.91], [-5.46, 1.98, 44.18], [-7.27, 2.75, 43.72], [-3.65, 2.75, 43.72], [-1.61, 3.09, 43.56], [-5.46, 5.39, 43.56], [-3.03, 0.98, 42.63], [-0.19, 0.98, 42.63], [-4.02, 3.59, 41.96], [-6.91, 3.59, 41.96], [-1.61, 2.44, 41.3], [-5.47, 0.58, 41.29], [-7.37, 5.34, 40.92], [-3.56, 5.34, 40.92], [-1.61, 4.62, 40.66], [-5.46, 2.67, 40.52], [-3.03, 1.53, 39.78], [-0.19, 1.53, 39.78], [-4.05, 4.27, 39.15], [-6.9, 4.28, 39.14], [-1.6, 5.39, 38.42], [-5.46, 1.87, 38.38], [-7.39, 2.57, 38.05], [-3.54, 2.57, 38.05], [-1.61, 3.29, 37.71], [-5.47, 5.22, 37.68], [-3.02, 0.87, 36.95], [-0.17, 0.87, 36.95], [-4.03, 3.6, 36.27], [-6.88, 3.61, 36.28], [-1.62, 2.49, 35.54], [-5.47, 0.56, 35.51], [-7.39, 5.31, 35.17], [-3.54, 5.31, 35.17], [-1.61, 4.6, 34.84], [-5.46, 2.66, 34.81], [-3.04, 1.55, 34.08], [-0.19, 1.55, 34.07], [-4.05, 4.27, 33.4], [-6.9, 4.28, 33.39], [-1.6, 5.39, 32.67], [-5.46, 1.87, 32.63], [-7.39, 2.57, 32.3], [-3.54, 2.57, 32.3], [-1.61, 3.29, 31.96], [-5.47, 5.22, 31.93], [-3.02, 0.87, 31.2], [-0.17, 0.87, 31.2], [-4.02, 3.6, 30.53], [-6.86, 3.6, 30.56], [-1.61, 2.5, 29.77], [-5.45, 0.51, 29.68], [-7.4, 5.27, 29.45], [-3.49, 5.28, 29.4], [-1.59, 4.58, 28.97], [-5.45, 2.67, 29.04], [-3.08, 1.53, 28.32], [-0.11, 1.59, 28.39], [-4.06, 4.17, 27.67], [-6.98, 4.2, 27.7], [-1.61, 5.26, 26.62], [-5.54, 2.01, 26.81], [-7.54, 2.5, 26.59], [-3.47, 2.46, 26.53], [-1.55, 3.12, 26.26], [-5.5, 5.33, 26.46], [-3.53, 0.66, 25.58], [-15.13, 0.64, 25.71], [-11.39, 4.56, 44.59], [-14.96, 4.56, 44.58], [-9.32, 5.22, 43.91], [-13.18, 1.98, 44.18], [-14.99, 2.75, 43.72], [-11.37, 2.75, 43.72], [-9.32, 3.09, 43.56], [-13.17, 5.39, 43.56], [-10.74, 0.98, 42.63], [-7.9, 0.98, 42.63], [-11.73, 3.59, 41.96], [-14.62, 3.59, 41.96], [-9.32, 2.44, 41.3], [-13.18, 0.58, 41.29], [-15.09, 5.34, 40.92], [-11.27, 5.34, 40.92], [-9.32, 4.62, 40.66], [-13.18, 2.67, 40.52], [-10.74, 1.53, 39.78], [-7.9, 1.53, 39.78], [-11.76, 4.27, 39.15], [-14.61, 4.28, 39.14], [-9.31, 5.39, 38.42], [-13.17, 1.87, 38.38], [-15.1, 2.57, 38.05], [-11.25, 2.57, 38.05], [-9.32, 3.29, 37.71], [-13.18, 5.22, 37.68], [-10.73, 0.87, 36.95], [-7.88, 0.87, 36.95], [-11.74, 3.6, 36.27], [-14.59, 3.61, 36.28], [-9.33, 2.49, 35.54], [-13.18, 0.56, 35.51], [-15.1, 5.31, 35.17], [-11.25, 5.31, 35.17], [-9.32, 4.6, 34.84], [-13.17, 2.66, 34.81], [-10.75, 1.55, 34.08], [-7.9, 1.55, 34.07], [-11.76, 4.27, 33.4], [-14.61, 4.28, 33.39], [-9.31, 5.39, 32.67], [-13.17, 1.87, 32.63], [-15.1, 2.57, 32.3], [-11.25, 2.57, 32.3], [-9.32, 3.29, 31.96], [-13.18, 5.22, 31.93], [-10.73, 0.87, 31.2], [-7.88, 0.87, 31.2], [-11.77, 3.62, 30.58], [-14.63, 3.63, 30.56], [-9.31, 2.46, 29.81], [-13.17, 0.53, 29.76], [-15.13, 5.3, 29.39], [-11.25, 5.3, 29.49], [-9.32, 4.57, 29.19], [-13.21, 2.67, 29.12], [-10.71, 1.53, 28.35], [-7.88, 1.53, 28.38], [-11.64, 4.3, 27.73], [-14.49, 4.21, 27.7], [-9.45, 5.29, 27.01], [-13.1, 1.95, 27.01], [-15.06, 2.5, 26.58], [-11.21, 2.6, 26.59], [-9.37, 3.27, 26.13], [-13.07, 5.35, 26.39], [-10.88, 0.92, 25.49], [-8.04, 0.71, 25.66]], "relaxed_positions_A": [[-10.03, 2.74, 6.61], [-6.91, 5.14, 6.79], [-8.4, 1.29, 7.71], [-5.8, 3.94, 7.66], [-9.62, 5.08, 8.41], [-7.12, 2.97, 8.75], [-9.79, 2.45, 9.22], [-7.19, 0.41, 9.48], [-8.59, 4.16, 10.29], [-6.0, 1.62, 10.3], [-9.99, 0.4, 11.1], [-7.35, 2.41, 11.52], [-10.11, 3.02, 11.72], [-7.5, 5.01, 12.14], [-8.89, 1.28, 12.93], [-6.32, 3.79, 12.93], [-10.28, 5.01, 13.71], [-7.65, 3.07, 14.2], [-5.29, 2.39, 14.29], [-7.81, 0.46, 14.79], [-9.2, 4.18, 15.57], [-6.63, 1.68, 15.57], [-5.45, 0.46, 16.35], [-7.96, 2.39, 16.85], [-5.6, 3.07, 16.94], [-8.12, 5.01, 17.43], [-9.51, 1.28, 18.22], [-6.94, 3.79, 18.22], [-5.76, 5.01, 19.0], [-8.27, 3.08, 19.48], [-5.92, 2.36, 19.58], [-8.46, 0.48, 20.14], [-9.88, 4.22, 20.99], [-7.29, 1.72, 20.87], [-6.27, 0.38, 21.83], [-8.5, 2.6, 22.08], [-6.03, 3.09, 22.12], [-8.75, 5.1, 22.98], [-9.33, 1.56, 24.12], [-7.11, 4.22, 23.27], [-5.93, 5.16, 24.35], [-7.26, 2.84, 24.49], [-4.89, 2.74, 6.61], [-1.77, 5.14, 6.79], [-3.26, 1.29, 7.71], [-0.66, 3.94, 7.66], [-4.47, 5.08, 8.41], [-1.98, 2.97, 8.75], [-4.65, 2.45, 9.22], [-2.05, 0.41, 9.48], [-3.45, 4.16, 10.29], [-0.86, 1.62, 10.3], [-4.85, 0.4, 11.1], [-2.21, 2.41, 11.52], [-4.97, 3.02, 11.72], [-2.36, 5.01, 12.14], [-3.75, 1.28, 12.93], [-1.18, 3.79, 12.93], [-5.14, 5.01, 13.71], [-2.51, 3.07, 14.2], [-0.15, 2.39, 14.29], [-2.67, 0.46, 14.79], [-4.06, 4.18, 15.57], [-1.49, 1.68, 15.57], [-0.31, 0.46, 16.35], [-2.82, 2.39, 16.85], [-0.46, 3.07, 16.94], [-2.98, 5.01, 17.43], [-4.37, 1.28, 18.22], [-1.8, 3.79, 18.22], [-0.62, 5.01, 19.0], [-3.13, 3.04, 19.44], [-0.75, 2.41, 19.64], [-3.23, 0.45, 20.0], [-4.62, 4.19, 20.74], [-2.08, 1.64, 20.86], [-0.99, 0.34, 21.65], [-3.45, 2.49, 21.97], [-1.09, 2.96, 22.38], [-3.62, 5.2, 22.53], [-4.8, 1.44, 23.54], [-2.5, 3.97, 23.36], [-1.45, 5.1, 24.3], [-3.7, 3.18, 24.55], [-15.17, 2.74, 6.61], [-12.05, 5.14, 6.79], [-13.54, 1.29, 7.71], [-10.94, 3.94, 7.66], [-14.76, 5.08, 8.41], [-12.26, 2.97, 8.75], [-14.93, 2.45, 9.22], [-12.33, 0.41, 9.48], [-13.73, 4.16, 10.29], [-11.14, 1.62, 10.3], [-15.13, 0.4, 11.1], [-12.49, 2.41, 11.52], [-15.25, 3.02, 11.72], [-12.64, 5.01, 12.14], [-14.03, 1.28, 12.93], [-11.46, 3.79, 12.93], [-15.42, 5.01, 13.71], [-12.79, 3.07, 14.2], [-10.44, 2.39, 14.29], [-12.95, 0.46, 14.79], [-14.34, 4.18, 15.57], [-11.77, 1.68, 15.57], [-10.59, 0.46, 16.35], [-13.1, 2.39, 16.85], [-10.74, 3.07, 16.94], [-13.26, 5.01, 17.43], [-14.65, 1.28, 18.22], [-12.08, 3.79, 18.22], [-10.9, 5.01, 19.0], [-13.42, 3.06, 19.46], [-11.04, 2.38, 19.63], [-13.57, 0.44, 20.11], [-14.93, 4.16, 20.84], [-12.31, 1.61, 20.92], [-11.24, 0.41, 21.76], [-13.81, 2.33, 22.08], [-11.45, 3.05, 22.28], [-13.83, 5.08, 22.87], [-15.34, 1.16, 23.57], [-12.94, 3.57, 23.48], [-11.93, 3.86, 25.0], [-14.33, 2.9, 24.6], [-3.67, 4.54, 44.64], [-7.24, 4.54, 44.63], [-1.6, 5.2, 43.96], [-5.46, 1.96, 44.23], [-7.27, 2.73, 43.77], [-3.65, 2.73, 43.77], [-1.6, 3.07, 43.61], [-5.46, 5.37, 43.61], [-3.02, 0.96, 42.68], [-0.18, 0.96, 42.68], [-4.01, 3.58, 42.01], [-6.9, 3.58, 42.01], [-1.6, 2.42, 41.35], [-5.46, 0.56, 41.34], [-7.37, 5.32, 40.97], [-3.55, 5.32, 40.97], [-1.6, 4.6, 40.71], [-5.46, 2.65, 40.57], [-3.02, 1.51, 39.83], [-0.18, 1.51, 39.83], [-4.04, 4.26, 39.2], [-6.89, 4.26, 39.19], [-1.59, 5.37, 38.47], [-5.45, 1.85, 38.43], [-7.38, 2.56, 38.1], [-3.53, 2.55, 38.1], [-1.6, 3.27, 37.76], [-5.46, 5.2, 37.73], [-3.02, 0.85, 37.0], [-0.17, 0.86, 37.0], [-4.02, 3.58, 36.32], [-6.87, 3.59, 36.33], [-1.61, 2.47, 35.59], [-5.46, 0.54, 35.56], [-7.38, 5.29, 35.22], [-3.53, 5.29, 35.22], [-1.6, 4.58, 34.89], [-5.45, 2.64, 34.86], [-3.03, 1.53, 34.13], [-0.18, 1.53, 34.12], [-4.04, 4.26, 33.45], [-6.89, 4.26, 33.44], [-1.59, 5.37, 32.72], [-5.45, 1.85, 32.68], [-7.38, 2.56, 32.35], [-3.53, 2.55, 32.35], [-1.6, 3.27, 32.02], [-5.46, 5.2, 31.98], [-3.02, 0.85, 31.25], [-0.17, 0.86, 31.25], [-4.01, 3.57, 30.56], [-6.85, 3.59, 30.6], [-1.6, 2.48, 29.83], [-5.44, 0.5, 29.7], [-7.4, 5.26, 29.5], [-3.47, 5.26, 29.45], [-1.58, 4.56, 29.01], [-5.46, 2.65, 29.07], [-3.05, 1.5, 28.35], [-0.09, 1.59, 28.45], [-4.04, 4.15, 27.72], [-6.99, 4.19, 27.73], [-1.63, 5.26, 26.68], [-5.53, 2.01, 26.82], [-7.54, 2.48, 26.62], [-3.45, 2.46, 26.58], [-1.54, 3.11, 26.29], [-5.49, 5.31, 26.52], [-3.54, 0.66, 25.61], [-15.13, 0.63, 25.78], [-11.38, 4.54, 44.64], [-14.95, 4.54, 44.63], [-9.31, 5.2, 43.96], [-13.17, 1.96, 44.23], [-14.98, 2.73, 43.77], [-11.36, 2.73, 43.77], [-9.31, 3.07, 43.61], [-13.17, 5.37, 43.61], [-10.73, 0.96, 42.68], [-7.89, 0.96, 42.68], [-11.72, 3.58, 42.01], [-14.61, 3.58, 42.01], [-9.31, 2.42, 41.35], [-13.17, 0.56, 41.34], [-15.08, 5.32, 40.97], [-11.26, 5.32, 40.97], [-9.31, 4.6, 40.71], [-13.17, 2.65, 40.57], [-10.73, 1.51, 39.83], [-7.89, 1.51, 39.83], [-11.75, 4.26, 39.2], [-14.6, 4.26, 39.19], [-9.3, 5.37, 38.47], [-13.17, 1.85, 38.43], [-15.1, 2.56, 38.1], [-11.24, 2.55, 38.1], [-9.31, 3.27, 37.76], [-13.18, 5.2, 37.73], [-10.73, 0.85, 37.0], [-7.88, 0.86, 37.0], [-11.73, 3.58, 36.32], [-14.58, 3.59, 36.33], [-9.32, 2.47, 35.59], [-13.17, 0.54, 35.56], [-15.09, 5.29, 35.22], [-11.24, 5.29, 35.22], [-9.31, 4.58, 34.89], [-13.16, 2.64, 34.86], [-10.75, 1.53, 34.13], [-7.9, 1.53, 34.12], [-11.75, 4.26, 33.45], [-14.6, 4.26, 33.44], [-9.3, 5.37, 32.72], [-13.17, 1.85, 32.68], [-15.1, 2.56, 32.35], [-11.24, 2.55, 32.35], [-9.31, 3.27, 32.02], [-13.18, 5.2, 31.98], [-10.73, 0.85, 31.25], [-7.88, 0.86, 31.25], [-11.76, 3.6, 30.62], [-14.62, 3.62, 30.61], [-9.3, 2.44, 29.87], [-13.16, 0.52, 29.8], [-15.11, 5.29, 29.43], [-11.24, 5.29, 29.54], [-9.31, 4.55, 29.22], [-13.2, 2.65, 29.17], [-10.7, 1.52, 28.4], [-7.86, 1.51, 28.42], [-11.63, 4.29, 27.76], [-14.47, 4.19, 27.75], [-9.45, 5.26, 27.05], [-13.09, 1.93, 27.05], [-15.05, 2.5, 26.65], [-11.21, 2.58, 26.65], [-9.36, 3.24, 26.13], [-13.06, 5.34, 26.42], [-10.91, 0.89, 25.55], [-8.06, 0.69, 25.7]], "largest_force_eV_per_A": 0.01}, "notes_on_the_results": {"warnings": ["GdTaO₄'s bare levels, and so the dipole, are those of its partly filled plane, and may be far from a real surface's. So may the line-up, where the crystals hardly bond.", "The joined cell has rearranged, moving an atom of O in GdTaO₄ by 1.7 Å, and another search could end elsewhere.", "The crystals have begun to react or mix, and the values include that. These atoms have lost at least half of their shortest bonds to their own crystal, and are bonded to the other: 1 Gd of GdTaO₄ (from O to O)."]}, "run_times": ["structure search with the learned potential PET-MAD and D3 (266 atoms): 568 s on 16 vCPUs (AMD EPYC).", "r²SCAN+rVV10 potentials and edges of a bulk crystal in our DFT code (12 atoms): 5 s on 16 vCPUs (AMD EPYC).", "HSE06 band edges of a bulk crystal in our DFT code (12 atoms): 31 s on 16 vCPUs (AMD EPYC).", "r²SCAN+rVV10 potentials and edges of a bulk crystal in our DFT code (20 atoms): 13 s on 16 vCPUs (AMD EPYC).", "HSE06 band edges of a bulk crystal in our DFT code (20 atoms): 14 s on 60 vCPUs (AMD EPYC).", "r²SCAN+rVV10 relaxation of a slab in our DFT code, 3 runs (126 to 266 atoms): 578 to 10,610 s each on 16 vCPUs (AMD EPYC, Intel Xeon).", "r²SCAN+rVV10 single point of a slab in our DFT code, 2 runs (126 to 266 atoms): 343 to 1,471 s each on 16 vCPUs (AMD EPYC, Intel Xeon).", "r²SCAN+rVV10 relaxation of a slab in our DFT code (140 atoms): 100 s on 16 vCPUs (AMD EPYC).", "r²SCAN+rVV10 single point of a slab in our DFT code (140 atoms): 129 s on 16 vCPUs (Intel Xeon)."]}